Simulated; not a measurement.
{"formula": "ScTa6C3S6", "space_group": "C2/m", "property": "plasma frequency and Fermi velocity", "method": {"name": "r²SCAN", "program": "The DFT code and BoltzTraP2 26.3.1", "known_error": "In our tests on 28 metals, its plasma frequencies missed the measured ones by 13% in the median and were mostly too high, most of all in the magnets Fe and FeSn, at 1.7 and 2.6 times the measured."}, "notes": ["BoltzTraP2 interpolated the bands from 632 irreducible k-points. The sums over the Fermi surface are at 300 K, without spin–orbit coupling. The plasma frequency is Drude's, unscreened. All electrons are taken to have one mean free path λ, which isn't calculated. Correlations that make electrons heavier are left out."], "values": {"plasma_frequency_eV": 3.78, "rms_fermi_velocity_1e5_m_per_s": 6.16, "resistivity_times_mean_free_path_1e-16_ohm_m2": 22.4, "lowest_plasma_frequency_eV": 1.18, "highest_plasma_frequency_eV": 4.59, "resistivity_times_mean_free_path_along_best_axis_1e-16_ohm_m2": 15.5, "resistivity_times_mean_free_path_along_worst_axis_1e-16_ohm_m2": 151}, "structure": {"cell": {"a": 5.765, "b": 9.983, "c": 9.083, "beta": 102.24}, "sites": [["Sc", "2a", 0, 0, 0], ["Ta", "4i", 0.125, 0, 0.3759], ["Ta", "8j", 0.1248, 0.3335, 0.3738], ["C", "2d", 0, 0.5, 0.5], ["C", "4h", 0, 0.1681, 0.5], ["S", "4i", 0.2735, 0, 0.8128], ["S", "8j", 0.2303, 0.1679, 0.188]], "relaxed_in": "r²SCAN", "starting_structure": "a guess, made by putting other elements into another crystal's structure, and relaxing or resizing it with learned potentials"}, "ground_state": {"method": "r²SCAN", "program": "dft", "energy_above_hull_meV_per_atom": 18, "magnetic_order": "none"}, "notes_on_the_results": {"notes": ["The plasma frequency is 4.59 eV along b, 4.53 along a and 1.18 normal to the ab plane, with a root mean square of 3.78. On their own k-mesh, these sums have 0.23 states per eV and atom at the Fermi level.", "The resistivity times λ is 15.5 × 10⁻¹⁶ Ω m² along b, 16.0 along a and 151 normal to the ab plane, with a harmonic mean of 22.4."]}, "run_times": {"this_property": ["r²SCAN single point with band energies, 5 runs (16 atoms, 196 k-points): from 17 s (bands at 88 k-points) to 26 s (bands at 320 k-points) on 16 vCPUs (AMD EPYC), summing to 1.8 min.", "BoltzTraP2, band interpolation and Boltzmann transport, 3 runs (16 atoms, 7 bands): from 4 s (88 irreducible k-points) to 6 s (632 irreducible k-points) on 4 vCPUs (AMD EPYC), summing to 14 s.", "Together these used 30 vCPU-minutes."]}}